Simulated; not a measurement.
{"series": "Wet etching by water, helped by NH₃, with 3 further water molecules: Si–H, with H or GeH₃ on the centre", "what_changes": "the number of GeH₃ groups on the centre", "about": "These values are gathered from the members' own records, and the series may have further members that aren't given here. A pair of members is compared in the methods that have both. The methods disagree on it if two put it in opposite orders, each by more than any stated margin, and it's otherwise too close to tell if one is within that margin. Signs are counted likewise. A percentage is null where the mean size is within the margin. Agreement between methods doesn't show that they're right.", "quantities": [{"quantity": "the free-energy barrier at 25 °C, in kJ/mol, as the largest rise from the separate reactants, their complex or an intermediate", "methods_and_checks": ["Each cluster is a free molecule, whose name gives the bond that breaks after a dash, or as atoms 1 and 2 of its SMILES, and one step's rate isn't a film's etch rate. The functionals' values are def2-TZVPD single points by PySCF 2.15.1, in SMD water unless another continuum is named, on B3LYP-D4's structures, which a learned potential proposed, and with B3LYP-D4's vibrations. Any CCSD(T) is Psi4 1.11's DLPNO, with MP2's correction to the basis limit and ωB97M-V's solvation. The separate reactants are the cluster alone, and the etchant with its waters, each at 1 mol/L but for water, which is pure. Every method's barrier is along the path whose top is the lowest found by ωB97M-V, though it may start from a minimum beside that path, and every method's highest free energy is on that same path, which needn't be the lowest by the other methods. These calculations missed their check against measurements. ωB97M-V's barriers are 13 kJ/mol (17%) off on average for molecules in water, and order 49 of 53 clearly different pairs rightly, but its differences are about as far off as the measured ones are large. Against films' etch rates it's 27 kJ/mol (30%) off for Si, Ge and their compounds, and 44 (54%) too low for metals' oxides. It orders only 24 of 35 clear pairs of films rightly, and wrongly makes nitride faster than silica in dilute HF, and Ge slower than Si in H₂O₂.", "Water's own path also runs in such a bath, so a barrier above water's doesn't mean that this etchant slows the step."], "members": [{"member": "SiH₃–H", "note": "Associative. Its record lists a doubt.", "ωB97M-V": 94.3, "PBE0-D3(BJ)": 88.9, "LC-ωPBE-D3(BJ)": 94.3, "CCSD(T)": 109.7, "ωB97M-V in C-PCM": 97.1}, {"member": "SiH₂(GeH₃)–H", "note": "Associative.", "ωB97M-V": 97.7, "PBE0-D3(BJ)": 85.0, "r²SCAN-D4": 78.2, "LC-ωPBE-D3(BJ)": 94.8, "ωB97M-V in C-PCM": 101.1}, {"member": "SiH(GeH₃)₂–H", "note": "Associative. Its record lists a doubt.", "ωB97M-V": 102.8, "PBE0-D3(BJ)": 97.1, "r²SCAN-D4": 93.4, "LC-ωPBE-D3(BJ)": 102.6, "ωB97M-V in C-PCM": 110.0}, {"member": "Si(GeH₃)₃–H", "note": "Associative.", "ωB97M-V": 108.3, "PBE0-D3(BJ)": 98.5, "r²SCAN-D4": 89.7, "LC-ωPBE-D3(BJ)": 105.9, "ωB97M-V in C-PCM": 108.3}]}, {"quantity": "the path's highest free energy above the separate reactants at 25 °C, in kJ/mol", "methods_and_checks": ["Each cluster is a free molecule, whose name gives the bond that breaks after a dash, or as atoms 1 and 2 of its SMILES, and one step's rate isn't a film's etch rate. The functionals' values are def2-TZVPD single points by PySCF 2.15.1, in SMD water unless another continuum is named, on B3LYP-D4's structures, which a learned potential proposed, and with B3LYP-D4's vibrations. Any CCSD(T) is Psi4 1.11's DLPNO, with MP2's correction to the basis limit and ωB97M-V's solvation. The separate reactants are the cluster alone, and the etchant with its waters, each at 1 mol/L but for water, which is pure. Every method's barrier is along the path whose top is the lowest found by ωB97M-V, though it may start from a minimum beside that path, and every method's highest free energy is on that same path, which needn't be the lowest by the other methods. These calculations missed their check against measurements. ωB97M-V's barriers are 13 kJ/mol (17%) off on average for molecules in water, and order 49 of 53 clearly different pairs rightly, but its differences are about as far off as the measured ones are large. Against films' etch rates it's 27 kJ/mol (30%) off for Si, Ge and their compounds, and 44 (54%) too low for metals' oxides. It orders only 24 of 35 clear pairs of films rightly, and wrongly makes nitride faster than silica in dilute HF, and Ge slower than Si in H₂O₂.", "Water's own path also runs in such a bath, so a barrier above water's doesn't mean that this etchant slows the step."], "members": [{"member": "SiH₃–H", "ωB97M-V": 94.3, "PBE0-D3(BJ)": 88.9, "LC-ωPBE-D3(BJ)": 94.3, "CCSD(T)": 109.7, "ωB97M-V in C-PCM": 97.1}, {"member": "SiH₂(GeH₃)–H", "ωB97M-V": 97.7, "PBE0-D3(BJ)": 85.0, "r²SCAN-D4": 78.2, "LC-ωPBE-D3(BJ)": 94.8, "ωB97M-V in C-PCM": 101.1}, {"member": "SiH(GeH₃)₂–H", "ωB97M-V": 102.8, "PBE0-D3(BJ)": 97.1, "r²SCAN-D4": 93.4, "LC-ωPBE-D3(BJ)": 102.6, "ωB97M-V in C-PCM": 110.0}, {"member": "Si(GeH₃)₃–H", "ωB97M-V": 108.3, "PBE0-D3(BJ)": 98.5, "r²SCAN-D4": 89.7, "LC-ωPBE-D3(BJ)": 105.9, "ωB97M-V in C-PCM": 108.3}]}]}